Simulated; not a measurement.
{"property": "local vibrational modes of a defect", "host": "zinc-blende CdTe", "formula": "CdTe", "defect": "In on a site of Cd paired with P on a site of Te", "symbol": "In_Cd–P_Te", "charge": "0", "space_group_of_the_host": "F-43m", "series": ["Local modes of P on a site of Te paired with another defect, in zinc-blende CdTe", "Local modes of In_Cd–P_Te in zinc-blende CdTe, by charge", "Local modes of In_Cd–P_Te(0) across hosts"], "method": "Every value is calculated by DFT, and not measured, in the plane-wave PAW program VASP 6.6.1, and is in the meta-GGA r²SCAN unless it's under another method's name. The cell has 64 sites, on the lattice of r²SCAN in our DFT code, with a shifted 2×2×2 k-mesh, a cutoff of 500 eV and the PAW files Cd_GW, In_d, P_GW and Te_GW. Each run began with a rough one in PBEsol. The form and spin that it starts from were the lowest at this charge in HSE06, in a search of many sites, shapes and spins in our DFT code, on an earlier build, in which this charge is stable for some Fermi levels. That leaves out states whose carrier spreads into the host's bands. Such a search misses a lower form in about 4% of cases. r²SCAN relaxed that start, and moved the light atom (P#1) by ±0.02 Å along three axes. The other force constants began as the perfect supercell's in r²SCAN, with guessed springs for new bonds. Those that a local mode needs were then calculated, by further moves along it, until at least 95% of it lay along calculated moves. That analysis is by our own code. To compare methods, r²SCAN, the screened hybrid HSE06 and the GGAs PBEsol and RPBE were each set to relax the defect in a cell of 64 sites with one k-point, and to move it there along the highest of those modes, up to three (only the highest of a degenerate set), allowing for a small change in their shape. All keep that one lattice. Each method's own would change its values. There is no dispersion term, spin–orbit coupling, temperature or zero-point expansion of the lattice.", "lab_check": "For modes of heavier atoms, r²SCAN passed a check against 45 measured lines in semiconductors, with none in an oxide. It found no mode for one. Its harmonic values of the rest were 2.0% off on average and 9% at worst, and its changes between defects in one host were 8% off, with the right sign in 269 of the 270 that were over 3%. HSE06 was about 2% off, and PBEsol and RPBE 3 to 4% too low. Over both H and heavier atoms, 45 isotope shifts were 4.6% off. Most of the measured lines were read in abstracts, reviews and tables, and no mode in a gap of the host's bands was among them.", "known_error": "No larger cell was tried in this host. In silicon, a cell of this size with this k-mesh mostly gave wavenumbers up to 3% lower than one of 216 sites, and another structure for H beside Pt or Ag. Harder PAW files at 950 eV changed 115 defects' modes by 0.5% on average and 7% at most. Moving every atom changed three defects' by at most 0.2%. A mode near a band's edge can count as local in one cell and not in another, and one can be missed if it's weakly localised, above all in a gap, or if it lies mostly on a displaced neighbour. Under 1,000 cm⁻¹ HSE06's values, which come from its forces, are now and then rough. ", "definitions": "A local mode here lies outside the perfect crystal's phonon bands (over 1% above their top, or in a gap and 2.5% clear of them), and has at least 30% of its kinetic energy on the light atoms and their neighbours. The defect's other atoms may have modes of their own, which are given apart, and only where they were calculated and lie over 2% above the bands. The point group is that of the atoms within about 3 Å of the defect, to 0.05 Å. Modes that it makes degenerate are given as one, at their mean, since the cell's shape and its k-points can split them, and can lower the point group too. Wavenumbers are harmonic unless they're called anharmonic, and are for each element's commonest isotope. Whether a mode shows in infrared absorption or Raman scattering isn't calculated. A light atom's force constants and own wavenumbers are with every other atom held, along its three principal axes, and aren't lines of a spectrum. Its quartiles are those of the wavenumbers among which its kinetic energy along that axis is shared once all atoms move. Inside the host's bands these are rough, since they rest mostly on the perfect crystal's force constants, and are no sharp lines. A small v is a vacancy.", "structure_in_r²SCAN": {"shape": "One P lies on a 4-fold site of Te, with 1 In at 2.52 Å and 3 Cd at 2.55 Å. One In lies on a 4-fold site of Cd, with 1 P at 2.52 Å and 3 Te at 2.88 Å. Those two atoms are 2.52 Å apart.", "point_group": "C3v", "atoms_Å": {"P#1": "0.000 0.000 0.000", "In#2": "1.455 1.455 -1.455", "Cd#3": "1.478 -1.469 1.468", "Cd#4": "-1.469 -1.469 -1.478", "Cd#5": "-1.469 1.477 1.469"}, "largest_force_left_eV/Å": 0.004}, "electrons_in_r²SCAN": {"net_spin_μB": 0, "least_gap_within_one_spin_at_the_k_point_eV": 1.94, "energies_of_other_net_spins_above_it_unrelaxed_with_64_sites_and_one_k_point_eV": {"2 μB": 1.89}}, "top_of_the_host's_phonon_bands_in_r²SCAN": "158 cm⁻¹, from the force constants of a perfect cell of 216 sites. Those lack the long-range field of the longest longitudinal optical waves, which may lie higher, or in a gap. Without that field a gap among the optical bands can also close, and a mode in it then isn't listed.", "local_modes": [{"r²SCAN_wavenumber_cm⁻¹": 311, "degeneracy": 1, "lies": "97% above the host's phonon bands", "motion": "It mainly stretches In#2–P#1.", "shares_of_its_kinetic_energy": {"P#1": 0.87, "In#2": 0.12}, "moves_for_a_longest_of_1": {"P#1": "-0.58 -0.58 0.58", "In#2": "0.11 0.11 -0.11"}, "changes_of_bonds_with_those_moves": {"P#1–In#2": 1.19, "P#1–Cd#3": -0.37, "P#1–Cd#5": -0.37, "P#1–Cd#4": -0.37}, "direction_of_P#1's_move": "0° from a ⟨111⟩ direction", "by_method_with_64_sites_and_one_k_point_cm⁻¹": {"r²SCAN": 314, "HSE06": 318, "PBEsol": 298, "RPBE": 310}, "methods'_range_as_%_of_their_mean": 6.7}, {"r²SCAN_wavenumber_cm⁻¹": 289, "degeneracy": 2, "split_in_this_cell_into_cm⁻¹": [289, 289], "lies": "83% above the host's phonon bands", "shares_of_its_kinetic_energy": {"P#1": 0.89, "Cd#3": 0.04, "Cd#4": 0.04, "Cd#5": 0.04}, "by_method_with_64_sites_and_one_k_point_cm⁻¹": {"r²SCAN": 290, "HSE06": 291, "PBEsol": 281, "RPBE": 290}, "methods'_range_as_%_of_their_mean": 3.6}], "light_atoms_in_r²SCAN": [{"atom": "P#1", "neighbours_Å": {"In#2": 2.52, "Cd#3": 2.549, "Cd#5": 2.549, "Cd#4": 2.549}, "principal_axes": [{"axis": "-0.58 -0.58 0.58", "force_constant_eV/Å²": 9.69, "own_wavenumber_cm⁻¹": 292, "quartiles_cm⁻¹": [310, 310, 310]}, {"axis": "-0.68 0.74 0.06", "force_constant_eV/Å²": 8.53, "own_wavenumber_cm⁻¹": 274, "quartiles_cm⁻¹": [290, 290, 290]}, {"axis": "0.46 0.36 0.81", "force_constant_eV/Å²": 8.52, "own_wavenumber_cm⁻¹": 273, "quartiles_cm⁻¹": [290, 290, 290]}]}], "bonds_by_method_with_64_sites_and_one_k_point_Å": {"P#1–In#2": {"r²SCAN": 2.521, "HSE06": 2.519, "PBEsol": 2.536, "RPBE": 2.527}}, "host_crystal": {"primitive_cell_Å": ["3.2787 -3.2787 0.0000", "-3.2787 0.0000 -3.2787", "3.2787 3.2787 0.0000"], "supercell_matrices": {"64 sites": [[-2, -4, -2], [-2, 0, 2], [-2, 0, -2]]}}, "run_times": ["r²SCAN relaxation, force constants and local modes, in VASP, in the small cell, on a 2×2×2 k-mesh (64 atoms): 3,284 s on 32 vCPUs (AMD EPYC).", "r²SCAN relaxation and displacements, in VASP, in the small cell (64 atoms): 785 s on 32 vCPUs (AMD EPYC).", "HSE06 relaxation and displacements, in VASP, in the small cell (64 atoms): 2,796 s on 32 vCPUs (AMD EPYC).", "PBEsol relaxation and displacements, in VASP, in the small cell (64 atoms): 412 s on 32 vCPUs (AMD EPYC).", "RPBE relaxation and displacements, in VASP, in the small cell (64 atoms): 349 s on 32 vCPUs (AMD EPYC).", "r²SCAN single point at another spin, in VASP, in the small cell (64 atoms): 151 s on 32 vCPUs (AMD EPYC)."]}